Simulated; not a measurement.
{"material": "P4₁32 Ta₃Al₂C(100) on Aea2 Si₂CN₄(100)", "family": "metals on semiconductors and insulators", "design": {"substrate": "Si2CN4", "film": "Ta3Al2C", "fit": 1}, "method": "One abrupt interface between two stoichiometric slabs in vacuum, at 0 K, with the film strained to the substrate. Each crystal was relaxed beforehand in r²SCAN+rVV10 in VASP. The learned potential PET-MAD ranked its faces and endings, and with D3 chose the arrangement, and but for a ferromagnet set the film's thinning and inner displacements and each slab's far face, which DFT holds as they are. r²SCAN+rVV10 in our DFT code (PAW, 480 eV, dipole correction) relaxed up to 6 Å on each side of the interface, and the same atoms of each slab alone, for up to three pairs of endings. The values are those of the pair with the highest work of separation less what its two cuts cost in the potential. Band edges are those of the unstrained bulk crystals in HSE06, plus any spin–orbit shift from r²SCAN in VASP, lined up by the atoms' potentials in each slab's middle, and followed to the interface along any field there.", "check_against_measurements": {"summary": "The barriers were compared with published measurements on 249 pairs, whatever face was measured and with a pair's two barriers related by its measured gap, and were 0.45 eV off for electrons and 0.53 for holes (root mean square), with the largest misses on wide gaps. Their differences between two substrates under one metal beat predicting none, though for electrons only narrowly without the gaps of over 5 eV, but those between two metals on one substrate didn't: they were 0.44 eV off against 0.38, though 70% of those measured at 0.2 eV or more had the right sign. The works were compared with those of 62 pairs, mostly from liquid drops on ceramics or glass and then raised by 28% (the median by which the solid metals' calculated surface energies exceed their liquids' measured surface tensions), and were 0.76 J/m² too high on average, most of all on nitrides, SiC and diamond, and their differences were worse than predicting none (1.04 against 0.54 J/m²). The dipole is unchecked. Where two metals' barriers were calculated to differ by 0.65 eV or more, the measured difference was typically a third of that, so a ranking of metals is the calculation's, and may not hold in real contacts. The 25 electron barriers that were calculated at 0.6 eV or less, with 1.5 eV or more for holes, were 0.5 eV too low on average. About a fifth of the library was added after this comparison: most of its magnets, ordered alloys and semimetals, every crystal of over 24 atoms, and those with Pr, Nd or a noble gas. Eleven electron barriers with those metals, seven of them Cr's, were then 0.77 eV off, or 0.43 without Cr on BN, which was 2.2 eV too low. Three more were stopped unfinished.", "properties": {"electron barrier": {"bar": "missed, with an error in a change of substrate of 0.63 eV, against a bar of 0.40 and 1.31 for predicting no change", "least_change_taken_as_resolved": "0.65 eV"}, "hole barrier": {"bar": "missed, with an error in a change of substrate of 0.80 eV, against a bar of 0.40 and 1.71 for predicting no change", "least_change_taken_as_resolved": "0.8 eV"}}, "failed": {"a barrier's change between two metals on one substrate": "an error of 0.44 eV, against a bar of 0.40 and 0.38 for predicting no change", "work of separation": "an error in a change of 1.04 J/m², against a bar of 0.45 and 0.54 for predicting no change"}}, "known_limit": "Against measurements of liquid metals on crystals with a gap, this method's works of separation did worse than predicting no change. They are those of ideal, clean faces, and can be many times the measured ones, above all on diamond, SiC and nitrides. Where a line on other endings gives only their values, their warnings weren't printed. Such an ending may have a field, charge in its bands, next to no gap or rearranged atoms, as about half of those in a test of junctions did. Our DFT code often warns that a k-mesh, which is shifted off Γ, lacks the crystal's symmetry. For 107 bulk crystals with that warning, the HSE06 gaps were within 0.1 eV of VASP's. Its effect on the slabs is untested.", "warnings": ["Nothing tests whether the two crystals would react, or whether this interface could be grown. Other faces, endings or oxygen contents can give very different values."], "substrate": {"formula": "Si2CN4", "space_group": "Aea2", "lattice_lengths_A": [5.447, 13.937, 4.835], "face": "(100)", "cells_in_the_ending": 1, "outer_planes_before_relaxing": "SiN, CN₂ at 0.7 Å, SiN at 1.3 Å, SiN at 2.8 Å", "hse06_gap_eV": 5.77, "spin_orbit_coupling_included": false, "bare_ionisation_energy_eV": 7.69, "bare_electron_affinity_eV": 1.92}, "film": {"formula": "Ta3Al2C", "space_group": "P4_132", "lattice_lengths_A": [7.043, 7.043, 7.043], "face": "(100)", "cells_in_the_ending": 1, "outer_planes_before_relaxing": "TaC, TaAl at 0.5 Å, TaAl at 1.3 Å, TaC at 1.8 Å", "bare_work_function_eV": 4.07}, "fit": "2 cells of Ta₃Al₂C(100) on 3 of Si₂CN₄(100), with [011] along [01-3], in 101.1 Å² and 231 atoms; the film is strained by +3.0% and −1.1% in the plane and −0.6% along its normal", "values": {"electron_barrier_eV": 2.77, "hole_barrier_eV": 3.0, "work_of_separation_J_per_m2": 2.11, "shortest_distance_across_A": 1.49, "interface_dipole_eV": -0.62}, "standard_errors": {}, "definitions": {"electron_barrier_eV": "The substrate's conduction edge less the Fermi level.", "hole_barrier_eV": "The Fermi level less the substrate's valence edge.", "work_of_separation_J_per_m2": "The energy to part the interface into two relaxed slabs, with the film still strained.", "shortest_distance_across_A": "The shortest distance between an atom of the substrate and one of the film.", "interface_dipole_eV": "How far joining raises the film's levels against the substrate's, from where a common vacuum level puts them."}, "search": ["the learned potential PET-MAD, with D3's dispersion, relaxed 96 placings of 3 pairs of endings, and has a work of separation of 2.23 J/m² for this one", "Si₂CN₄ ends, before relaxing and in one cell of its face, in SiN, CN₂ at 0.7 Å, SiN at 1.3 Å, SiN at 2.8 Å", "Ta₃Al₂C ends, before relaxing and in one cell of its face, in TaC, TaAl at 0.5 Å, TaAl at 1.3 Å, TaC at 1.8 Å"], "other_endings": ["in the same DFT with Ta₃Al₂C ending in TaAl, TaC at 0.6 Å, TaAl at 1.0 Å, TaAl at 1.8 Å, which ranks 0.13 J/m² behind: electron barrier 2.67 eV, hole barrier 3.10 eV, dipole −0.51 eV and work of separation 2.04 J/m²", "in the same DFT with Ta₃Al₂C ending in TaAl, TaAl at 0.9 Å, TaC at 1.4 Å, TaAl at 1.8 Å, which ranks 0.15 J/m² behind: electron barrier 2.70 eV, hole barrier 3.06 eV, dipole −0.32 eV and work of separation 1.98 J/m²"], "bonding": "shortest distance across 1.49 Å (C–N, the film's atom first); contacts within 1.17 times their covalent radii and 0.7 Å of both atoms' shortest: C–N 1.0 per nm² at 1.49 Å, C–Si 1.0 per nm² at 1.88 Å, Al–N 1.0 per nm² at 2.06 Å, Ta–N 4.9 per nm² at 2.07–2.59 Å, Ta–Si 3.0 per nm² at 2.49–2.70 Å, Al–Si 1.0 per nm² at 2.60 Å, Ta–C 2.0 per nm² at 2.73–2.82 Å", "structure": {"cell_A": [[7.253, 6.968, 0.0], [-7.253, 6.968, 0.0], [0.0, 0.0, 44.8]], "symbols": "N Si N C N Si N N Si N C N Si N N Si N C N Si N N Si N C N Si N N Si N C N Si N N Si N C N Si N N Si N C N Si N N Si N C N Si N N Si N C N Si N N Si N C N Si N N Si N C N Si N N Si N C N Si N N Si N C N Si N N Si N C N Si N N Si N C N Si N N Si N C N Si N N Si N C N Si N N Si N C N Si N N Si N C N Si N N Si N C N Si N N Si N C N Si N Al Ta Ta Al Ta C Al Ta Ta Al Ta C Al Ta Ta Al Ta C Al Ta Ta Al Ta C Al Ta Ta Al Ta C Al Ta Ta Al Ta C Al Ta Ta Al Ta C Al Ta Ta Al Ta C Al Ta Ta Al Ta C Al Ta Ta Al Ta C Al Ta Ta Al Ta C Al Ta Ta Al Ta C Al Ta Ta Al Ta C Al Ta Ta Al Ta C", "substrate_atoms": 147, "positions_from_the_learned_potential_A": [[1.68, 9.65, 7.07], [0.19, 9.3, 7.57], [-0.53, 7.8, 7.5], [-0.29, 6.6, 7.53], [-4.99, 5.42, 7.56], [2.4, 10.76, 8.09], [-0.75, 10.46, 8.36], [1.68, 10.71, 9.7], [0.0, 11.07, 9.82], [-0.27, 12.73, 10.01], [2.2, 6.93, 10.3], [2.19, 8.1, 10.59], [2.42, 9.76, 10.93], [-0.75, 10.16, 11.09], [1.68, 10.14, 12.44], [0.01, 9.78, 12.6], [-0.27, 8.16, 12.98], [-0.24, 6.97, 13.12], [-5.11, 5.77, 13.26], [2.42, 11.12, 13.65], [-0.74, 10.77, 13.8], [1.68, 10.77, 15.16], [0.01, 11.12, 15.32], [-0.27, 12.74, 15.7], [2.18, 6.97, 15.84], [2.14, 8.16, 15.99], [2.42, 9.78, 16.37], [-0.74, 10.14, 16.52], [1.68, 10.14, 17.89], [0.01, 9.78, 18.04], [-0.27, 8.16, 18.43], [-0.24, 6.97, 18.57], [-5.11, 5.77, 18.71], [2.42, 11.12, 19.09], [-0.74, 10.77, 19.25], [1.68, 10.76, 20.62], [0.0, 11.07, 20.77], [-0.3, 12.66, 21.29], [2.16, 6.94, 21.3], [2.0, 8.12, 21.48], [2.37, 9.73, 21.82], [-0.7, 10.03, 21.96], [1.68, 10.12, 23.37], [-0.03, 9.92, 23.54], [-0.24, 8.32, 24.32], [0.29, 7.2, 24.08], [-5.01, 5.64, 24.34], [2.55, 10.82, 24.71], [-0.91, 10.97, 24.58], [-3.15, 9.65, 7.07], [-4.64, 9.3, 7.57], [-5.37, 7.8, 7.5], [-5.12, 6.6, 7.53], [4.68, 5.42, 7.56], [-2.44, 10.76, 8.09], [1.66, 3.5, 8.36], [-3.16, 10.71, 9.7], [2.42, 4.1, 9.82], [2.15, 5.76, 10.01], [-2.63, 6.93, 10.3], [-2.65, 8.1, 10.59], [-2.41, 9.76, 10.93], [1.67, 3.19, 11.09], [-3.15, 10.14, 12.44], [2.42, 2.82, 12.6], [-5.11, 8.16, 12.98], [-5.08, 6.97, 13.12], [4.56, 5.77, 13.26], [-2.41, 11.12, 13.65], [1.68, 3.8, 13.8], [-3.15, 10.77, 15.16], [2.42, 4.15, 15.32], [2.14, 5.77, 15.7], [-2.66, 6.97, 15.84], [-2.69, 8.16, 15.99], [-2.41, 9.78, 16.37], [1.68, 3.17, 16.52], [-3.15, 10.14, 17.89], [2.42, 2.82, 18.04], [-5.11, 8.16, 18.43], [-5.08, 6.97, 18.57], [4.56, 5.77, 18.71], [-2.41, 11.12, 19.09], [1.68, 3.8, 19.25], [-3.13, 10.73, 20.62], [2.45, 4.13, 20.75], [2.25, 5.76, 21.15], [-2.63, 6.87, 21.3], [-2.59, 8.07, 21.31], [-2.38, 9.68, 21.75], [1.68, 3.12, 21.92], [-3.18, 9.95, 23.27], [2.42, 2.63, 23.37], [-4.98, 7.87, 23.4], [-4.96, 6.77, 23.86], [3.95, 5.58, 24.48], [-2.66, 10.94, 24.55], [1.67, 3.31, 24.76], [-0.73, 2.68, 7.07], [-2.22, 2.33, 7.57], [4.3, 7.8, 7.5], [4.55, 6.6, 7.53], [-0.15, 5.42, 7.56], [-0.02, 3.79, 8.09], [-3.17, 3.5, 8.36], [-0.74, 3.74, 9.7], [-2.42, 4.1, 9.82], [-2.69, 5.76, 10.01], [7.04, 6.93, 10.3], [-0.23, 1.13, 10.59], [0.0, 2.79, 10.93], [-3.16, 3.19, 11.09], [-0.74, 3.17, 12.44], [-2.41, 2.82, 12.6], [4.56, 8.16, 12.98], [4.59, 6.97, 13.12], [-0.27, 5.77, 13.26], [0.01, 4.15, 13.65], [-3.15, 3.8, 13.8], [-0.74, 3.8, 15.16], [-2.41, 4.15, 15.32], [-2.69, 5.77, 15.7], [7.01, 6.97, 15.84], [-0.27, 1.2, 15.99], [0.01, 2.82, 16.37], [-3.15, 3.17, 16.52], [-0.74, 3.17, 17.89], [-2.41, 2.82, 18.04], [4.56, 8.16, 18.43], [4.59, 6.97, 18.57], [-0.27, 5.77, 18.71], [0.01, 4.15, 19.09], [-3.15, 3.8, 19.25], [-0.75, 3.77, 20.61], [-2.43, 4.09, 20.78], [-2.73, 5.67, 21.33], [7.08, 6.88, 21.14], [-0.11, 1.1, 21.0], [0.05, 2.67, 21.64], [4.07, 10.0, 21.94], [-0.73, 2.7, 23.18], [-2.4, 2.39, 23.31], [4.51, 7.7, 23.46], [4.26, 6.64, 23.95], [0.75, 6.1, 23.94], [-0.04, 3.09, 24.7], [-3.03, 3.2, 24.76], [-0.78, 11.71, 37.73], [0.34, 7.2, 37.45], [4.09, 6.72, 36.93], [-4.86, 9.18, 36.95], [1.66, 4.98, 36.27], [-1.46, 7.87, 36.53], [-2.84, 10.96, 36.18], [-0.25, 9.57, 35.87], [-0.85, 13.07, 35.2], [-5.44, 7.48, 35.08], [-2.66, 8.41, 34.72], [0.39, 11.33, 34.67], [3.63, 5.73, 34.33], [2.2, 3.19, 34.13], [-1.42, 10.78, 33.5], [-0.01, 8.23, 33.33], [0.97, 12.52, 32.9], [-3.24, 9.62, 32.96], [5.42, 6.5, 32.56], [-4.47, 7.88, 32.38], [3.44, 4.39, 31.76], [0.8, 9.99, 31.56], [-2.0, 9.05, 31.22], [2.19, 6.11, 31.14], [-0.98, 11.72, 30.83], [0.37, 7.28, 30.61], [4.0, 6.63, 29.98], [-4.66, 9.26, 29.8], [1.61, 4.91, 29.34], [-1.41, 7.87, 29.4], [-2.8, 10.98, 29.16], [-0.14, 9.59, 28.94], [-0.87, 13.07, 28.28], [-5.43, 7.53, 28.05], [-2.66, 8.59, 27.79], [0.48, 11.36, 27.81], [3.68, 5.57, 27.19], [2.1, 3.1, 26.9], [-1.11, 10.72, 26.61], [-0.2, 8.12, 26.33], [1.22, 12.55, 26.21], [-3.12, 10.26, 26.27], [-0.78, 4.74, 37.73], [-6.91, 7.2, 37.45], [-3.16, 6.72, 36.93], [2.39, 9.18, 36.95], [1.66, 11.95, 36.27], [5.8, 7.87, 36.53], [-2.84, 3.99, 36.18], [-0.25, 2.6, 35.87], [-0.85, 6.11, 35.2], [1.82, 7.48, 35.08], [4.59, 8.41, 34.72], [0.39, 4.36, 34.67], [-3.62, 5.73, 34.33], [2.2, 10.16, 34.13], [-1.42, 3.81, 33.5], [-0.01, 1.26, 33.33], [0.97, 5.55, 32.9], [4.01, 9.62, 32.96], [-1.84, 6.5, 32.56], [2.78, 7.88, 32.38], [-3.82, 4.39, 31.76], [0.8, 3.02, 31.56], [-2.01, 2.07, 31.22], [-5.02, 6.17, 31.19], [-1.02, 4.74, 30.79], [-6.87, 7.32, 30.65], [-3.2, 6.7, 30.01], [2.59, 9.19, 29.83], [1.66, 11.93, 29.5], [5.8, 7.84, 29.48], [-2.87, 4.01, 29.1], [-0.22, 2.61, 28.89], [-0.87, 6.08, 28.17], [1.8, 7.42, 27.96], [4.52, 8.45, 27.79], [0.31, 4.26, 27.6], [-3.54, 5.81, 27.32], [2.22, 10.17, 27.18], [-1.57, 3.71, 26.54], [-0.23, 1.1, 26.41], [0.96, 5.42, 25.97], [3.87, 9.47, 26.0]], "relaxed_positions_A": [[1.68, 9.65, 7.07], [0.19, 9.3, 7.57], [-0.53, 7.8, 7.5], [-0.29, 6.6, 7.53], [-4.99, 5.42, 7.56], [2.4, 10.76, 8.09], [-0.75, 10.46, 8.36], [1.68, 10.71, 9.7], [0.0, 11.07, 9.82], [-0.27, 12.73, 10.01], [2.2, 6.93, 10.3], [2.19, 8.1, 10.59], [2.42, 9.76, 10.93], [-0.75, 10.16, 11.09], [1.68, 10.14, 12.44], [0.01, 9.78, 12.6], [-0.27, 8.16, 12.98], [-0.24, 6.97, 13.12], [-5.11, 5.77, 13.26], [2.42, 11.12, 13.65], [-0.74, 10.77, 13.8], [1.68, 10.77, 15.16], [0.01, 11.12, 15.32], [-0.27, 12.74, 15.7], [2.18, 6.97, 15.84], [2.14, 8.16, 15.99], [2.42, 9.78, 16.37], [-0.74, 10.14, 16.52], [1.68, 10.14, 17.89], [0.01, 9.78, 18.04], [-0.27, 8.16, 18.43], [-0.24, 6.97, 18.57], [-5.11, 5.77, 18.71], [2.42, 11.12, 19.09], [-0.74, 10.77, 19.25], [1.68, 10.76, 20.62], [-0.0, 11.07, 20.78], [-0.32, 12.66, 21.26], [2.14, 6.95, 21.28], [1.99, 8.14, 21.43], [2.37, 9.74, 21.83], [-0.7, 10.0, 21.94], [1.68, 10.1, 23.38], [-0.03, 9.88, 23.54], [-0.29, 8.28, 24.28], [0.28, 7.18, 24.04], [-4.95, 5.6, 24.33], [2.54, 10.81, 24.73], [-0.91, 10.94, 24.53], [-3.15, 9.65, 7.07], [-4.64, 9.3, 7.57], [-5.37, 7.8, 7.5], [-5.12, 6.6, 7.53], [4.68, 5.42, 7.56], [-2.44, 10.76, 8.09], [1.66, 3.5, 8.36], [-3.16, 10.71, 9.7], [2.42, 4.1, 9.82], [2.15, 5.76, 10.01], [-2.63, 6.93, 10.3], [-2.65, 8.1, 10.59], [-2.41, 9.76, 10.93], [1.67, 3.19, 11.09], [-3.15, 10.14, 12.44], [2.42, 2.82, 12.6], [-5.11, 8.16, 12.98], [-5.08, 6.97, 13.12], [4.56, 5.77, 13.26], [-2.41, 11.12, 13.65], [1.68, 3.8, 13.8], [-3.15, 10.77, 15.16], [2.42, 4.15, 15.32], [2.14, 5.77, 15.7], [-2.66, 6.97, 15.84], [-2.69, 8.16, 15.99], [-2.41, 9.78, 16.37], [1.68, 3.17, 16.52], [-3.15, 10.14, 17.89], [2.42, 2.82, 18.04], [-5.11, 8.16, 18.43], [-5.08, 6.97, 18.57], [4.56, 5.77, 18.71], [-2.41, 11.12, 19.09], [1.68, 3.8, 19.25], [-3.14, 10.73, 20.61], [2.44, 4.13, 20.77], [2.23, 5.76, 21.13], [-2.65, 6.88, 21.25], [-2.62, 8.08, 21.22], [-2.39, 9.67, 21.75], [1.68, 3.12, 21.93], [-3.19, 9.9, 23.26], [2.4, 2.58, 23.39], [-5.05, 7.83, 23.36], [-4.99, 6.74, 23.86], [3.97, 5.53, 24.33], [-2.63, 10.91, 24.53], [1.67, 3.26, 24.79], [-0.73, 2.68, 7.07], [-2.22, 2.33, 7.57], [4.3, 7.8, 7.5], [4.55, 6.6, 7.53], [-0.15, 5.42, 7.56], [-0.02, 3.79, 8.09], [-3.17, 3.5, 8.36], [-0.74, 3.74, 9.7], [-2.42, 4.1, 9.82], [-2.69, 5.76, 10.01], [7.04, 6.93, 10.3], [-0.23, 1.13, 10.59], [0.0, 2.79, 10.93], [-3.16, 3.19, 11.09], [-0.74, 3.17, 12.44], [-2.41, 2.82, 12.6], [4.56, 8.16, 12.98], [4.59, 6.97, 13.12], [-0.27, 5.77, 13.26], [0.01, 4.15, 13.65], [-3.15, 3.8, 13.8], [-0.74, 3.8, 15.16], [-2.41, 4.15, 15.32], [-2.69, 5.77, 15.7], [7.01, 6.97, 15.84], [-0.27, 1.2, 15.99], [0.01, 2.82, 16.37], [-3.15, 3.17, 16.52], [-0.74, 3.17, 17.89], [-2.41, 2.82, 18.04], [4.56, 8.16, 18.43], [4.59, 6.97, 18.57], [-0.27, 5.77, 18.71], [0.01, 4.15, 19.09], [-3.15, 3.8, 19.25], [-0.75, 3.78, 20.61], [-2.43, 4.09, 20.79], [-2.76, 5.67, 21.29], [7.07, 6.89, 21.13], [-0.11, 1.12, 20.99], [0.05, 2.67, 21.66], [4.08, 10.0, 21.94], [-0.72, 2.72, 23.19], [-2.39, 2.39, 23.32], [4.51, 7.71, 23.45], [4.27, 6.62, 23.89], [0.8, 6.1, 23.95], [-0.04, 3.1, 24.74], [-3.02, 3.23, 24.74], [-0.78, 11.75, 37.76], [0.34, 7.24, 37.48], [4.09, 6.76, 36.96], [-4.86, 9.22, 36.98], [1.67, 5.02, 36.3], [-1.45, 7.91, 36.56], [-2.84, 11.0, 36.21], [-0.25, 9.61, 35.9], [-0.85, 13.11, 35.23], [-5.44, 7.52, 35.11], [-2.66, 8.45, 34.75], [0.39, 11.37, 34.7], [3.64, 5.77, 34.36], [2.21, 3.23, 34.16], [-1.41, 10.82, 33.53], [-0.01, 8.27, 33.36], [0.97, 12.56, 32.94], [-3.24, 9.66, 32.99], [5.42, 6.54, 32.59], [-4.47, 7.92, 32.41], [3.44, 4.43, 31.79], [0.8, 10.03, 31.6], [-2.0, 9.09, 31.23], [2.18, 6.15, 31.17], [-1.0, 11.77, 30.86], [0.38, 7.31, 30.63], [3.99, 6.69, 30.02], [-4.63, 9.3, 29.82], [1.65, 4.95, 29.34], [-1.39, 7.9, 29.42], [-2.77, 11.03, 29.13], [-0.16, 9.67, 29.0], [-0.84, 13.12, 28.27], [-5.42, 7.58, 28.08], [-2.58, 8.61, 27.79], [0.51, 11.4, 27.83], [3.71, 5.63, 27.19], [2.22, 3.18, 26.91], [-1.02, 10.77, 26.58], [-0.16, 8.18, 26.33], [1.25, 12.62, 26.26], [-3.06, 10.31, 26.26], [-0.78, 4.78, 37.76], [-6.91, 7.24, 37.48], [-3.16, 6.76, 36.96], [2.39, 9.22, 36.98], [1.67, 11.99, 36.3], [5.8, 7.91, 36.56], [-2.84, 4.03, 36.21], [-0.25, 2.64, 35.9], [-0.85, 6.15, 35.23], [1.82, 7.52, 35.11], [4.59, 8.45, 34.75], [0.39, 4.4, 34.7], [-3.62, 5.77, 34.36], [2.21, 10.2, 34.16], [-1.41, 3.85, 33.53], [-0.01, 1.3, 33.36], [0.97, 5.59, 32.94], [4.02, 9.66, 32.99], [-1.83, 6.54, 32.59], [2.78, 7.92, 32.41], [-3.82, 4.43, 31.79], [0.8, 3.06, 31.6], [-2.02, 2.11, 31.23], [-5.01, 6.22, 31.22], [-1.02, 4.78, 30.8], [-6.85, 7.36, 30.66], [-3.2, 6.74, 30.03], [2.6, 9.23, 29.84], [1.67, 11.97, 29.52], [5.81, 7.87, 29.5], [-2.86, 4.04, 29.11], [-0.23, 2.66, 28.87], [-0.88, 6.1, 28.16], [1.83, 7.45, 28.0], [4.56, 8.45, 27.78], [0.34, 4.28, 27.57], [-3.54, 5.84, 27.36], [2.2, 10.15, 27.17], [-1.62, 3.75, 26.55], [-0.25, 1.09, 26.36], [1.04, 5.46, 26.01], [3.83, 9.49, 25.99]], "largest_force_eV_per_A": 0.126}, "run_times": ["structure search with the learned potential PET-MAD and D3 (231 atoms): 768 s on 16 vCPUs (Intel Xeon).", "r²SCAN+rVV10 potentials and edges of a bulk crystal in our DFT code (14 atoms): 5 s on 16 vCPUs (AMD EPYC).", "HSE06 band edges of a bulk crystal in our DFT code (14 atoms): 16 s on 16 vCPUs (AMD EPYC).", "r²SCAN+rVV10 relaxation of a slab in our DFT code, 8 runs (84 to 231 atoms): 69 to 1,495 s each on 16 vCPUs (AMD EPYC, Intel Xeon).", "r²SCAN+rVV10 single point of a slab in our DFT code, 3 runs (231 atoms): 196 to 318 s each on 60 vCPUs (AMD EPYC).", "r²SCAN+rVV10 single point of a slab in our DFT code, 4 runs (84 to 147 atoms): 80 to 304 s each on 16 vCPUs (AMD EPYC, Intel Xeon)."]}